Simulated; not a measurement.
{"formula": "Ti5Ga2As", "space_group": "Amm2", "property": "plasma frequency and Fermi velocity", "method": {"name": "r²SCAN", "program": "The DFT code and BoltzTraP2 26.3.1", "known_error": "In our tests on 28 metals, its plasma frequencies missed the measured ones by 13% in the median and were mostly too high, most of all in the magnets Fe and FeSn, at 1.7 and 2.6 times the measured."}, "notes": ["BoltzTraP2 interpolated the bands from 2507 irreducible k-points. The sums over the Fermi surface are at 300 K, without spin–orbit coupling. The plasma frequency is Drude's, unscreened. All electrons are taken to have one mean free path λ, which isn't calculated. Correlations that make electrons heavier are left out."], "values": {"plasma_frequency_eV": 1.98, "rms_fermi_velocity_1e5_m_per_s": 1.97, "resistivity_times_mean_free_path_1e-16_ohm_m2": 27.8, "lowest_plasma_frequency_eV": 1.31, "highest_plasma_frequency_eV": 2.67, "resistivity_times_mean_free_path_along_best_axis_1e-16_ohm_m2": 18.1, "resistivity_times_mean_free_path_along_worst_axis_1e-16_ohm_m2": 47.3}, "structure": {"cell": {"a": 5.213, "b": 13.081, "c": 7.558}, "sites": [["Ti", "2a", 0, 0, 0], ["Ti", "2b", 0.5, 0, 0.485], ["Ti", "4d", 0, 0.1239, 0.3672], ["Ti", "4e", 0.5, 0.1227, 0.1184], ["Ti", "8f", 0.2493, 0.1681, 0.7402], ["Ga", "2a", 0, 0, 0.6366], ["Ga", "2b", 0.5, 0, 0.8484], ["Ga", "4d", 0, 0.1934, 0.0467], ["As", "4e", 0.5, 0.194, 0.4359]], "relaxed_in": "r²SCAN", "starting_structure": "a guess, made by putting other elements into another crystal's structure, and relaxing or resizing it with learned potentials"}, "ground_state": {"method": "r²SCAN", "program": "dft", "energy_above_hull_meV_per_atom": 0, "magnetic_order": "none"}, "notes_on_the_results": {"notes": ["The plasma frequency is 2.67 eV along a, 1.72 along b and 1.31 along c, with a root mean square of 1.98. On their own k-mesh, these sums have 0.62 states per eV and atom at the Fermi level.", "The resistivity times λ is 18.1 × 10⁻¹⁶ Ω m² along a, 31.5 along b and 47.3 along c, with a harmonic mean of 27.8."]}, "run_times": {"this_property": ["r²SCAN single point with band energies, 10 runs (16 atoms, 168 k-points): from 16 s (bands at 60 k-points) to 2.6 min (bands at 959 k-points) on 16 vCPUs (AMD EPYC), summing to 12 min.", "BoltzTraP2, band interpolation and Boltzmann transport, 5 runs (16 atoms, 9 bands): from 5 s (60 irreducible k-points) to 43 s (2,507 irreducible k-points) on 4 vCPUs (AMD EPYC), summing to 69 s.", "Together these used 3.3 vCPU-hours."]}}